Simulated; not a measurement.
{"series": "Adsorption of the compounds MCp2 on hydroxylated β-Ga₂O₃(010), with 5.8 terminal OH and 5.8 bridging OH per nm²", "what_changes": "the central atom M", "about": "These values are gathered from the members' own records, and the series may have further members that aren't given here. A pair of members is compared in the methods that have both. The methods disagree on it if two put it in opposite orders, each by more than any stated margin, and it's otherwise too close to tell if one is within that margin. Signs are counted likewise. A percentage is null where the mean size is within the margin. Agreement between methods doesn't show that they're right.", "quantities": [{"quantity": "adsorption energy, in eV", "methods_and_checks": ["Plane-wave PAW DFT, with one adsorbate in a periodic slab's cell. A learned potential proposed the poses, r²SCAN+rVV10 relaxed the best, and the other functionals took its lowest structure, which they relaxed again on metals and left as it was elsewhere, so another form may be lower in them. Each value is for the lowest structure found in which the adsorbate stays whole, counted from the clean slab and the free adsorbate, and is negative for binding. A member that reacted in every start, or in effect in its lowest structure, is missing. Reactions weren't searched for and no barrier was calculated, so a member with no remark on a lower product may be only metastable too. Members can also differ in their cell, as each one's coverage shows, and unlike surfaces in their slab's thickness and in how fully they're ended."], "members": [{"member": "MgCp2", "note": "0.7 per nm²; Mg bonded to the surface's O at 1.98 Å, with 7 Mg–C bonds much stretched; counted from a metastable form of the clean slab; its class is unchecked against measurements; its own record has a doubt", "r²SCAN+rVV10": -1.7, "rev-vdW-DF2": -1.44, "RPBE-D3": -1.76, "HSE06-D3": -1.8, "ωB97M-V": -1.71}, {"member": "CoCp2", "note": "0.7 per nm²; C partly bonded to the surface's Ga at 2.65 Å; counted from a metastable form of the clean slab; its class is unchecked against measurements", "r²SCAN+rVV10": -0.99, "rev-vdW-DF2": -0.84, "RPBE-D3": -0.89, "HSE06-D3": -0.88, "ωB97M-V": -0.94}, {"member": "RuCp2", "note": "0.7 per nm²; no bond to the surface; counted from a metastable form of the clean slab; its class is unchecked against measurements", "r²SCAN+rVV10": -0.92, "rev-vdW-DF2": -0.71, "RPBE-D3": -0.81, "HSE06-D3": -0.87, "ωB97M-V": -0.95}], "agreement": {"margin": 0.05, "all methods": {"on_each_member's_sign": {"agree": 3, "disagree": 0}, "on_each_pair's_order": {"agree": 2, "disagree": 0, "too_close_to_tell": 1}}, "rev-vdW-DF2 against r²SCAN+rVV10": {"on_each_member's_sign": {"agree": 3, "disagree": 0}, "on_each_pair's_order": {"agree": 3, "disagree": 0}, "mean_difference": 0.207, "mean_absolute_difference_as_percent_of_the_mean_size": 17.2, "mean_absolute_difference_in_changes_between_members_as_percent_of_their_mean_size": 14.1}, "RPBE-D3 against r²SCAN+rVV10": {"on_each_member's_sign": {"agree": 3, "disagree": 0}, "on_each_pair's_order": {"agree": 3, "disagree": 0}, "mean_difference": 0.05, "mean_absolute_difference_as_percent_of_the_mean_size": 7.5, "mean_absolute_difference_in_changes_between_members_as_percent_of_their_mean_size": 21.8}, "HSE06-D3 against r²SCAN+rVV10": {"on_each_member's_sign": {"agree": 3, "disagree": 0}, "on_each_pair's_order": {"agree": 2, "disagree": 0, "too_close_to_tell": 1}, "mean_difference": 0.02, "mean_absolute_difference_as_percent_of_the_mean_size": 7.2, "mean_absolute_difference_in_changes_between_members_as_percent_of_their_mean_size": 26.9}, "ωB97M-V against r²SCAN+rVV10": {"on_each_member's_sign": {"agree": 3, "disagree": 0}, "on_each_pair's_order": {"agree": 2, "disagree": 0, "too_close_to_tell": 1}, "mean_difference": 0.00333, "mean_absolute_difference_as_percent_of_the_mean_size": 2.5, "mean_absolute_difference_in_changes_between_members_as_percent_of_their_mean_size": 10.3}}}]}